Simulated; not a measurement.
{"material": "Pm-3m TaIr₃(110) on P6₃/mmc AgAlO₂(10-10)", "family": "metals on semiconductors and insulators", "design": {"substrate": "AgAlO2", "film": "TaIr3", "fit": 1}, "method": "One abrupt interface between two stoichiometric slabs in vacuum, at 0 K, with the film strained to the substrate. Indices are on the axes of each space group's standard setting. Each crystal was relaxed beforehand in r²SCAN+rVV10 in VASP. The learned potential PET-MAD ranked its faces and endings, and with D3 chose the arrangement, and but for magnetic metals and some other magnets set the film's thinning and inner displacements and each slab's far face, which DFT holds as they are. r²SCAN+rVV10 in our DFT code (PAW, 480 eV, dipole correction) relaxed up to 6 Å on each side of the interface, and the same atoms of each slab alone, for up to three pairs of endings. The values are those of the pair with the highest work of separation less the cost of its two cuts, which is the potential's less what the bare slabs gain in DFT. Band edges are those of the unstrained bulk crystals in HSE06, plus any spin–orbit shift from r²SCAN in VASP, lined up by the atoms' potentials in each slab's middle, and followed to the interface along any field there.", "check_against_measurements": {"summary": "The barriers were compared with published measurements on 249 pairs, whatever face was measured and with a pair's two barriers related by its measured gap, and were 0.45 eV off for electrons and 0.53 for holes (root mean square), with the largest misses on wide gaps. Their differences between two substrates under one metal beat predicting none, though for electrons only narrowly without the gaps of over 5 eV, but those between two metals on one substrate didn't: they were 0.44 eV off against 0.38, though 70% of those measured at 0.2 eV or more had the right sign. The works were compared with those of 62 pairs, mostly from liquid drops on ceramics or glass and then raised by 28% (the median by which the solid metals' calculated surface energies exceed their liquids' measured surface tensions), and were 0.76 J/m² too high on average, most of all on nitrides, SiC and diamond, and their differences were worse than predicting none (1.04 against 0.54 J/m²). The dipole is unchecked. Where two metals' barriers were calculated to differ by 0.65 eV or more, the measured difference was typically a third of that, so a ranking of metals is the calculation's, and may not hold in real contacts. The 25 electron barriers that were calculated at 0.6 eV or less, with 1.5 eV or more for holes, were 0.5 eV too low on average. About a fifth of the library was added after this comparison: most of its magnets, ordered alloys and semimetals, every crystal of over 24 atoms, and those with Pr, Nd or a noble gas. Eleven electron barriers with those metals, seven of them Cr's, were then 0.77 eV off, or 0.43 without Cr on BN, which was 2.2 eV too low. Three more were stopped unfinished.", "properties": {"electron barrier": {"bar": "missed, with an error in a change of substrate of 0.63 eV, against a bar of 0.40 and 1.31 for predicting no change", "least_change_taken_as_resolved": "0.65 eV"}, "hole barrier": {"bar": "missed, with an error in a change of substrate of 0.80 eV, against a bar of 0.40 and 1.71 for predicting no change", "least_change_taken_as_resolved": "0.8 eV"}}, "failed": {"a barrier's change between two metals on one substrate": "an error of 0.44 eV, against a bar of 0.40 and 0.38 for predicting no change", "work of separation": "an error in a change of 1.04 J/m², against a bar of 0.45 and 0.54 for predicting no change"}}, "known_limit": "Against measurements of liquid metals on crystals with a gap, this method's works of separation did worse than predicting no change. They are those of ideal, clean faces, and can be many times the measured ones, above all on diamond, SiC and nitrides.", "warnings": ["Nothing tests how far the two crystals would react in time, or whether this interface could be grown. Other faces, endings or oxygen contents can give very different values."], "caution": "Some of these results are doubtful; see the notes after them.", "substrate": {"formula": "AgAlO2", "space_group": "P6_3/mmc", "lattice_lengths_A": [2.869, 2.869, 12.224], "face": "(10-10)", "cells_in_the_ending": 1, "outer_planes_before_relaxing": "AgO₂, Al₂ at 0.8 Å, AgO₂ at 1.7 Å, AgO₂ at 2.5 Å", "on_the_relaxed_bare_face": "each element's outermost atom lies at a depth of 0.0 Å for Ag, 0.2 Å for O and 1.0 Å for Al", "hse06_gap_eV": 2.88, "r2scan_rvv10_gap_without_spin_orbit_coupling_eV": 1.92, "spin_orbit_coupling_included": true, "bare_ionisation_energy_eV": 6.54, "bare_electron_affinity_eV": 3.66}, "film": {"formula": "TaIr3", "space_group": "Pm-3m", "lattice_lengths_A": [3.886, 3.886, 3.886], "face": "(110)", "cells_in_the_ending": 1, "outer_planes_before_relaxing": "TaIr, Ir₂ at 1.4 Å, TaIr at 2.7 Å", "on_the_relaxed_bare_face": "each element's outermost atom lies at a depth of 0.0 Å for Ir and 0.0 Å for Ta", "note": "The lattice lengths are the unstrained crystal's, and the bare levels the strained film's.", "bare_work_function_eV": 4.17}, "fit": "3 cells of TaIr₃(110) on 2 of AgAlO₂(10-10), with [1-10] along [1-210], in 70.1 Å² and 188 atoms; the film is strained by +4.9% and +4.4% in the plane and −1.8% along its normal", "values": {"electron_barrier_eV": 1.07, "hole_barrier_eV": 1.8, "work_of_separation_J_per_m2": 2.17, "shortest_distance_across_A": 1.94, "interface_dipole_eV": -0.56}, "standard_errors": {"work_of_separation_J_per_m2": 0.03, "electron_barrier_eV": 0.2, "hole_barrier_eV": 0.2, "interface_dipole_eV": 0.01, "shortest_distance_across_A": 0.03}, "definitions": {"electron_barrier_eV": "The substrate's conduction edge less the Fermi level.", "hole_barrier_eV": "The Fermi level less the substrate's valence edge.", "work_of_separation_J_per_m2": "The energy to part the interface into two relaxed slabs, with the film still strained.", "shortest_distance_across_A": "The shortest distance between an atom of the substrate and one of the film.", "interface_dipole_eV": "How far joining raises the film's levels against the substrate's, from where a common vacuum level puts them.", "standard_errors": "Rough allowances for tied endings, a field in a slab, charge in r²SCAN's bands or a semimetal's gap on the k-mesh. They aren't statistical, and leave out the method's own error."}, "search": ["the learned potential PET-MAD, with D3's dispersion, relaxed 32 placings of 2 pairs of endings, and has a work of separation of 2.38 J/m² for this one", "AgAlO₂ ends, before relaxing and in one cell of its face, in AgO₂, Al₂ at 0.8 Å, AgO₂ at 1.7 Å, AgO₂ at 2.5 Å", "TaIr₃ ends, before relaxing and in one cell of its face, in TaIr, Ir₂ at 1.4 Å, TaIr at 2.7 Å"], "other_endings": ["in the same DFT with TaIr₃ ending in Ir₂, TaIr at 1.4 Å, Ir₂ at 2.7 Å, which ranks 0.06 J/m² behind: electron barrier 1.48 eV, hole barrier 1.40 eV, dipole −0.55 eV and work of separation 2.10 J/m², with a bare work function of 4.59 eV for TaIr₃ and Ir–O nearest across (its joined cell's furthest atom, of Ag, moved 1.68 Å; less sure, for a rearranged joined cell and the start of a reaction or of mixing)", "another pair of endings ties with the first, in this ranking or in the potential's alone, so its values could have come first"], "bonding": "shortest distance across 1.94 Å (Ta–O, the film's atom first); contacts within 1.17 times their covalent radii and 0.7 Å of both atoms' shortest: Ta–O 2.9 per nm² at 1.94 Å, Ir–O 2.9 per nm² at 2.07 Å, Ir–Ag 5.7 per nm² at 2.74–2.84 Å, Ta–Ag 2.9 per nm² at 2.81–2.96 Å", "structure": {"cell_A": [[5.738, 0.0, 0.0], [0.0, 12.224, 0.0], [0.0, 0.0, 46.08]], "symbols": "Ag O O Al Al Ag O O Ag O O Al Al Ag O O Ag O O Al Al Ag O O Ag O O Al Al Ag O O Ag O O Al Al Ag O O Ag O O Al Al Ag O O Ag O O Al Al Ag O O Ag O O Al Al Ag O O Ag O O Al Al Ag O O Ag O O Al Al Ag O O Ag O O Al Al Ag O O Ag O O Al Al Ag O O Ag O O Al Al Ag O O Ag O O Al Al Ag O O Ag O O Al Al Ag O O Ag O O Al Al Ag O O Ir Ir Ta Ir Ir Ir Ta Ir Ir Ir Ta Ir Ir Ir Ta Ir Ir Ir Ta Ir Ir Ir Ta Ir Ir Ir Ta Ir Ir Ir Ta Ir Ir Ir Ta Ir Ir Ir Ta Ir Ir Ir Ta Ir Ir Ir Ta Ir Ir Ir Ta Ir Ir Ir Ta Ir Ir Ir Ta Ir", "substrate_atoms": 128, "positions_from_the_learned_potential_A": [[0.0, 3.05, 6.5], [5.74, 0.95, 6.69], [5.74, 5.16, 6.69], [1.43, 0.21, 7.52], [1.43, 5.9, 7.52], [2.87, 9.17, 8.23], [2.87, 11.29, 8.23], [2.87, 7.04, 8.22], [1.43, 3.05, 9.1], [1.43, 0.96, 9.21], [1.43, 5.15, 9.21], [5.74, 12.2, 9.98], [5.74, 6.13, 9.98], [1.44, 9.17, 10.76], [1.43, 11.25, 10.79], [1.43, 7.08, 10.79], [0.0, 3.06, 11.61], [0.0, 0.94, 11.63], [5.74, 5.17, 11.63], [1.43, 0.0, 12.45], [1.43, 6.11, 12.45], [2.87, 9.17, 13.28], [2.87, 11.27, 13.28], [2.87, 7.07, 13.28], [1.43, 3.06, 14.11], [1.43, 0.95, 14.11], [1.43, 5.16, 14.11], [0.0, 0.0, 14.94], [0.0, 6.11, 14.94], [1.43, 9.17, 15.77], [1.43, 11.27, 15.77], [1.43, 7.07, 15.77], [0.0, 3.06, 16.59], [0.0, 0.95, 16.59], [0.0, 5.16, 16.59], [1.43, 0.0, 17.42], [1.43, 6.11, 17.42], [2.87, 9.17, 18.25], [2.87, 11.27, 18.25], [2.87, 7.07, 18.25], [1.43, 3.06, 19.08], [1.43, 0.95, 19.08], [1.43, 5.16, 19.08], [0.0, 0.0, 19.91], [0.0, 6.11, 19.91], [1.43, 9.17, 20.78], [1.43, 11.26, 20.76], [1.44, 7.08, 20.76], [0.0, 3.06, 21.67], [0.01, 0.95, 21.54], [0.01, 5.16, 21.54], [1.44, 0.05, 22.36], [1.44, 6.06, 22.36], [2.86, 9.17, 23.35], [2.88, 11.32, 23.29], [2.88, 7.02, 23.28], [0.36, 3.06, 25.26], [1.44, 1.14, 23.96], [1.44, 4.97, 23.97], [5.72, 0.26, 24.74], [5.72, 5.86, 24.74], [0.07, 9.17, 26.12], [1.47, 11.79, 25.8], [1.46, 6.55, 25.8], [2.87, 3.05, 6.5], [2.87, 0.95, 6.69], [2.87, 5.16, 6.69], [4.3, 0.21, 7.52], [4.3, 5.9, 7.52], [0.0, 9.17, 8.23], [5.74, 11.29, 8.23], [5.74, 7.04, 8.22], [4.3, 3.05, 9.1], [4.3, 0.96, 9.21], [4.3, 5.15, 9.21], [2.87, 12.2, 9.98], [2.87, 6.13, 9.98], [4.3, 9.17, 10.76], [4.3, 11.25, 10.79], [4.3, 7.08, 10.79], [2.87, 3.06, 11.61], [2.87, 0.94, 11.63], [2.87, 5.17, 11.63], [4.3, 0.0, 12.45], [4.3, 6.11, 12.45], [5.74, 9.17, 13.28], [5.74, 11.27, 13.28], [5.74, 7.07, 13.28], [4.3, 3.06, 14.11], [4.3, 0.95, 14.11], [4.3, 5.16, 14.11], [2.87, 0.0, 14.94], [2.87, 6.11, 14.94], [4.3, 9.17, 15.77], [4.3, 11.27, 15.77], [4.3, 7.07, 15.77], [2.87, 3.06, 16.59], [2.87, 0.95, 16.59], [2.87, 5.16, 16.59], [4.3, 0.0, 17.42], [4.3, 6.11, 17.42], [5.74, 9.17, 18.25], [5.74, 11.27, 18.25], [5.74, 7.07, 18.25], [4.3, 3.06, 19.08], [4.3, 0.95, 19.08], [4.3, 5.16, 19.08], [2.87, 0.0, 19.91], [2.87, 6.11, 19.91], [4.3, 9.17, 20.78], [4.3, 11.26, 20.76], [4.3, 7.07, 20.75], [2.87, 3.06, 21.67], [2.86, 0.95, 21.54], [2.86, 5.16, 21.54], [4.3, 0.07, 22.35], [4.3, 6.05, 22.35], [5.73, 9.17, 23.35], [5.74, 11.32, 23.29], [5.74, 7.02, 23.28], [3.2, 3.06, 25.24], [4.31, 1.18, 23.87], [4.31, 4.94, 23.87], [2.9, 0.26, 24.74], [2.9, 5.86, 24.73], [3.01, 9.17, 26.12], [4.32, 12.08, 25.83], [4.32, 6.26, 25.83], [0.23, 1.03, 39.57], [2.91, 1.02, 39.58], [1.57, 11.21, 38.45], [4.44, 11.21, 38.35], [3.01, 1.02, 36.99], [0.12, 1.02, 36.99], [4.43, 11.21, 35.69], [1.57, 11.21, 35.67], [0.13, 1.02, 34.3], [3.0, 1.02, 34.31], [1.57, 11.21, 32.96], [4.44, 11.21, 32.96], [3.01, 1.03, 31.58], [0.13, 1.04, 31.58], [4.45, 11.22, 30.28], [1.57, 11.22, 30.31], [0.15, 1.02, 28.82], [3.0, 1.03, 28.82], [1.54, 11.29, 27.67], [4.39, 11.12, 27.66], [0.23, 5.1, 39.57], [2.91, 5.1, 39.58], [1.57, 3.06, 38.45], [4.44, 3.06, 38.35], [3.01, 5.1, 36.99], [0.12, 5.09, 36.99], [4.43, 3.06, 35.69], [1.57, 3.06, 35.67], [0.13, 5.1, 34.3], [3.0, 5.1, 34.31], [1.57, 3.06, 32.96], [4.44, 3.06, 32.96], [3.01, 5.09, 31.58], [0.13, 5.08, 31.58], [4.42, 3.06, 30.27], [1.56, 3.06, 30.27], [0.15, 5.09, 28.82], [3.0, 5.08, 28.82], [1.67, 3.06, 27.71], [4.55, 3.06, 27.63], [0.23, 9.18, 39.57], [2.91, 9.17, 39.58], [1.57, 7.14, 38.45], [4.44, 7.14, 38.35], [3.01, 9.17, 36.99], [0.12, 9.17, 36.99], [4.43, 7.14, 35.69], [1.57, 7.14, 35.67], [0.13, 9.17, 34.3], [3.0, 9.17, 34.31], [1.57, 7.13, 32.96], [4.44, 7.14, 32.96], [3.01, 9.17, 31.58], [0.12, 9.17, 31.58], [4.45, 7.12, 30.27], [1.56, 7.12, 30.3], [0.16, 9.17, 28.87], [2.94, 9.17, 28.88], [1.54, 7.05, 27.67], [4.39, 7.22, 27.66]], "relaxed_positions_A": [[0.0, 3.05, 6.5], [5.74, 0.95, 6.69], [5.74, 5.16, 6.69], [1.43, 0.21, 7.52], [1.43, 5.9, 7.52], [2.87, 9.17, 8.23], [2.87, 11.29, 8.23], [2.87, 7.04, 8.22], [1.43, 3.05, 9.1], [1.43, 0.96, 9.21], [1.43, 5.15, 9.21], [5.74, 12.2, 9.98], [5.74, 6.13, 9.98], [1.44, 9.17, 10.76], [1.43, 11.25, 10.79], [1.43, 7.08, 10.79], [0.0, 3.06, 11.61], [0.0, 0.94, 11.63], [5.74, 5.17, 11.63], [1.43, 0.0, 12.45], [1.43, 6.11, 12.45], [2.87, 9.17, 13.28], [2.87, 11.27, 13.28], [2.87, 7.07, 13.28], [1.43, 3.06, 14.11], [1.43, 0.95, 14.11], [1.43, 5.16, 14.11], [0.0, 0.0, 14.94], [0.0, 6.11, 14.94], [1.43, 9.17, 15.77], [1.43, 11.27, 15.77], [1.43, 7.07, 15.77], [0.0, 3.06, 16.59], [0.0, 0.95, 16.59], [0.0, 5.16, 16.59], [1.43, 0.0, 17.42], [1.43, 6.11, 17.42], [2.87, 9.17, 18.25], [2.87, 11.27, 18.25], [2.87, 7.07, 18.25], [1.43, 3.06, 19.08], [1.43, 0.95, 19.08], [1.43, 5.16, 19.08], [0.0, 0.0, 19.91], [0.0, 6.11, 19.91], [1.43, 9.17, 20.78], [1.44, 11.26, 20.75], [1.44, 7.08, 20.75], [-0.0, 3.06, 21.69], [0.01, 0.95, 21.54], [0.01, 5.16, 21.54], [1.44, 0.05, 22.37], [1.44, 6.06, 22.37], [2.87, 9.17, 23.35], [2.88, 11.31, 23.27], [2.88, 7.03, 23.27], [0.33, 3.06, 25.26], [1.44, 1.13, 23.98], [1.44, 4.99, 23.98], [5.73, 0.23, 24.74], [5.73, 5.89, 24.74], [0.07, 9.17, 26.13], [1.47, 11.71, 25.77], [1.47, 6.63, 25.77], [2.87, 3.05, 6.5], [2.87, 0.95, 6.69], [2.87, 5.16, 6.69], [4.3, 0.21, 7.52], [4.3, 5.9, 7.52], [0.0, 9.17, 8.23], [5.74, 11.29, 8.23], [5.74, 7.04, 8.22], [4.3, 3.05, 9.1], [4.3, 0.96, 9.21], [4.3, 5.15, 9.21], [2.87, 12.2, 9.98], [2.87, 6.13, 9.98], [4.3, 9.17, 10.76], [4.3, 11.25, 10.79], [4.3, 7.08, 10.79], [2.87, 3.06, 11.61], [2.87, 0.94, 11.63], [2.87, 5.17, 11.63], [4.3, 0.0, 12.45], [4.3, 6.11, 12.45], [5.74, 9.17, 13.28], [5.74, 11.27, 13.28], [5.74, 7.07, 13.28], [4.3, 3.06, 14.11], [4.3, 0.95, 14.11], [4.3, 5.16, 14.11], [2.87, 0.0, 14.94], [2.87, 6.11, 14.94], [4.3, 9.17, 15.77], [4.3, 11.27, 15.77], [4.3, 7.07, 15.77], [2.87, 3.06, 16.59], [2.87, 0.95, 16.59], [2.87, 5.16, 16.59], [4.3, 0.0, 17.42], [4.3, 6.11, 17.42], [5.74, 9.17, 18.25], [5.74, 11.27, 18.25], [5.74, 7.07, 18.25], [4.3, 3.06, 19.08], [4.3, 0.95, 19.08], [4.3, 5.16, 19.08], [2.87, 0.0, 19.91], [2.87, 6.11, 19.91], [4.3, 9.17, 20.78], [4.3, 11.26, 20.75], [4.3, 7.07, 20.75], [2.87, 3.06, 21.69], [2.86, 0.95, 21.54], [2.86, 5.16, 21.54], [4.31, 0.06, 22.35], [4.31, 6.05, 22.35], [5.73, 9.17, 23.35], [5.74, 11.31, 23.27], [5.74, 7.03, 23.27], [3.2, 3.06, 25.2], [4.31, 1.16, 23.87], [4.31, 4.95, 23.87], [2.91, 0.23, 24.74], [2.91, 5.89, 24.74], [3.03, 9.17, 26.12], [4.33, 12.02, 25.81], [4.33, 6.32, 25.81], [0.23, 1.02, 39.55], [2.91, 1.02, 39.56], [1.56, 11.21, 38.43], [4.43, 11.21, 38.33], [3.01, 1.02, 36.97], [0.12, 1.02, 36.97], [4.43, 11.21, 35.67], [1.56, 11.21, 35.65], [0.13, 1.02, 34.28], [3.0, 1.02, 34.29], [1.56, 11.21, 32.94], [4.43, 11.21, 32.94], [3.01, 1.03, 31.57], [0.11, 1.04, 31.57], [4.44, 11.21, 30.25], [1.56, 11.21, 30.31], [0.13, 1.01, 28.83], [2.99, 1.01, 28.83], [1.53, 11.32, 27.67], [4.4, 11.12, 27.67], [0.23, 5.1, 39.55], [2.91, 5.1, 39.56], [1.56, 3.06, 38.43], [4.43, 3.06, 38.33], [3.01, 5.1, 36.97], [0.12, 5.09, 36.97], [4.43, 3.06, 35.67], [1.56, 3.06, 35.65], [0.13, 5.09, 34.28], [3.0, 5.09, 34.29], [1.56, 3.06, 32.94], [4.43, 3.06, 32.94], [3.01, 5.08, 31.57], [0.11, 5.08, 31.57], [4.41, 3.06, 30.25], [1.55, 3.06, 30.26], [0.13, 5.1, 28.83], [2.99, 5.11, 28.83], [1.67, 3.06, 27.72], [4.49, 3.06, 27.62], [0.23, 9.17, 39.55], [2.91, 9.17, 39.56], [1.56, 7.14, 38.43], [4.43, 7.13, 38.33], [3.01, 9.17, 36.97], [0.12, 9.17, 36.97], [4.43, 7.13, 35.67], [1.56, 7.13, 35.65], [0.13, 9.17, 34.28], [3.0, 9.17, 34.29], [1.56, 7.13, 32.94], [4.43, 7.13, 32.94], [3.02, 9.17, 31.57], [0.1, 9.17, 31.58], [4.44, 7.13, 30.25], [1.56, 7.13, 30.31], [0.19, 9.17, 28.88], [2.9, 9.17, 28.89], [1.53, 7.02, 27.67], [4.4, 7.22, 27.67]], "largest_force_eV_per_A": 0.026}, "notes_on_the_results": {"warnings": ["The joined cell has rearranged, moving an atom of Ag in AgAlO₂ by 1.6 Å, and another search could end elsewhere.", "The crystals have begun to react or mix, and the values include that. These atoms have lost at least half of their shortest bonds to their own crystal, and are bonded to the other: 2 Ag of AgAlO₂ (from O to Ir)."]}, "run_times": ["structure search with the learned potential PET-MAD and D3 (188 atoms): 738 s on 16 vCPUs (AMD EPYC).", "r²SCAN+rVV10 potentials and edges of a bulk crystal in our DFT code (8 atoms): 3 s on 16 vCPUs (AMD EPYC).", "HSE06 band edges of a bulk crystal in our DFT code (8 atoms): 8 s on 16 vCPUs (AMD EPYC).", "r²SCAN+rVV10 relaxation of a slab in our DFT code, 5 runs (60 to 188 atoms): 107 to 1,578 s each on 16 vCPUs (AMD EPYC, Intel Xeon).", "r²SCAN+rVV10 single point of a slab in our DFT code, 2 runs (188 atoms): 531 to 614 s each on 60 vCPUs (Intel Xeon).", "r²SCAN+rVV10 single point of a slab in our DFT code, 3 runs (60 to 128 atoms): 127 to 167 s each on 16 vCPUs (AMD EPYC, Intel Xeon)."]}